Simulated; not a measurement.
{"material": "Fd-3m LaRu₂(111) on P-3m1 HfS₂(0001)", "family": "metals on semiconductors and insulators", "design": {"substrate": "HfS2", "film": "LaRu2", "fit": 1}, "method": "One abrupt interface between two stoichiometric slabs in vacuum, at 0 K, with the film strained to the substrate. Indices are on the axes of each space group's standard setting. Each crystal was relaxed beforehand in r²SCAN+rVV10 in VASP. The learned potential PET-MAD ranked its faces and endings, and with D3 chose the arrangement, and but for magnetic metals and some other magnets set the film's thinning and inner displacements and each slab's far face, which DFT holds as they are. r²SCAN+rVV10 in our DFT code (PAW, 480 eV, dipole correction) relaxed up to 6 Å on each side of the interface, and the same atoms of each slab alone, for up to three pairs of endings. The values are those of the pair with the highest work of separation less the cost of its two cuts, which is the potential's less what the bare slabs gain in DFT. Band edges are those of the unstrained bulk crystals in HSE06, plus any spin–orbit shift from r²SCAN in VASP, lined up by the atoms' potentials in each slab's middle, and followed to the interface along any field there.", "check_against_measurements": {"summary": "The barriers were compared with published measurements on 249 pairs, whatever face was measured and with a pair's two barriers related by its measured gap, and were 0.45 eV off for electrons and 0.53 for holes (root mean square), with the largest misses on wide gaps. Their differences between two substrates under one metal beat predicting none, though for electrons only narrowly without the gaps of over 5 eV, but those between two metals on one substrate didn't: they were 0.44 eV off against 0.38, though 70% of those measured at 0.2 eV or more had the right sign. The works were compared with those of 62 pairs, mostly from liquid drops on ceramics or glass and then raised by 28% (the median by which the solid metals' calculated surface energies exceed their liquids' measured surface tensions), and were 0.76 J/m² too high on average, most of all on nitrides, SiC and diamond, and their differences were worse than predicting none (1.04 against 0.54 J/m²). The dipole is unchecked. Where two metals' barriers were calculated to differ by 0.65 eV or more, the measured difference was typically a third of that, so a ranking of metals is the calculation's, and may not hold in real contacts. The 25 electron barriers that were calculated at 0.6 eV or less, with 1.5 eV or more for holes, were 0.5 eV too low on average. About a fifth of the library was added after this comparison: most of its magnets, ordered alloys and semimetals, every crystal of over 24 atoms, and those with Pr, Nd or a noble gas. Eleven electron barriers with those metals, seven of them Cr's, were then 0.77 eV off, or 0.43 without Cr on BN, which was 2.2 eV too low. Three more were stopped unfinished.", "properties": {"electron barrier": {"bar": "missed, with an error in a change of substrate of 0.63 eV, against a bar of 0.40 and 1.31 for predicting no change", "least_change_taken_as_resolved": "0.65 eV"}, "hole barrier": {"bar": "missed, with an error in a change of substrate of 0.80 eV, against a bar of 0.40 and 1.71 for predicting no change", "least_change_taken_as_resolved": "0.8 eV"}}, "failed": {"a barrier's change between two metals on one substrate": "an error of 0.44 eV, against a bar of 0.40 and 0.38 for predicting no change", "work of separation": "an error in a change of 1.04 J/m², against a bar of 0.45 and 0.54 for predicting no change"}}, "known_limit": "Against measurements of liquid metals on crystals with a gap, this method's works of separation did worse than predicting no change. They are those of ideal, clean faces, and can be many times the measured ones, above all on diamond, SiC and nitrides.", "warnings": ["Nothing tests how far the two crystals would react in time, or whether this interface could be grown. Other faces, endings or oxygen contents can give very different values."], "caution": "Some of these results are doubtful; see the notes after them.", "substrate": {"formula": "HfS2", "space_group": "P-3m1", "lattice_lengths_A": [3.63, 3.63, 5.885], "face": "(0001)", "cells_in_the_ending": 1, "outer_planes_before_relaxing": "S, Hf at 1.4 Å, S at 2.9 Å", "on_the_relaxed_bare_face": "each element's outermost atom lies at a depth of 0.0 Å for S and 1.4 Å for Hf", "hse06_gap_eV": 1.85, "r2scan_rvv10_gap_without_spin_orbit_coupling_eV": 1.33, "spin_orbit_coupling_included": true, "bare_ionisation_energy_eV": 6.81, "bare_electron_affinity_eV": 4.96}, "film": {"formula": "LaRu2", "space_group": "Fd-3m", "lattice_lengths_A": [7.657, 7.657, 7.657], "face": "(111)", "cells_in_the_ending": 1, "outer_planes_before_relaxing": "Ru, La at 0.6 Å, Ru₃ at 2.2 Å", "on_the_relaxed_bare_face": "each element's outermost atom lies at a depth of 0.0 Å for Ru and 0.0 Å for La", "note": "The lattice lengths are the unstrained crystal's, and the bare levels the strained film's.", "bare_work_function_eV": 2.87}, "fit": "3 cells of LaRu₂(111) on 7 of HfS₂(0001), with [1-21] along [5-4-10], in 79.9 Å² and 138 atoms; the film is strained by +2.4% and +2.4% in the plane and −3.9% along its normal", "values": {"electron_barrier_eV": 0.23, "hole_barrier_eV": 1.62, "work_of_separation_J_per_m2": 1.42, "shortest_distance_across_A": 2.39, "interface_dipole_eV": -2.31}, "standard_errors": {"electron_barrier_eV": 0.2, "hole_barrier_eV": 0.2, "interface_dipole_eV": 0.2}, "definitions": {"electron_barrier_eV": "The substrate's conduction edge less the Fermi level.", "hole_barrier_eV": "The Fermi level less the substrate's valence edge.", "work_of_separation_J_per_m2": "The energy to part the interface into two relaxed slabs, with the film still strained.", "shortest_distance_across_A": "The shortest distance between an atom of the substrate and one of the film.", "interface_dipole_eV": "How far joining raises the film's levels against the substrate's, from where a common vacuum level puts them.", "standard_errors": "Rough allowances for tied endings, a field in a slab, charge in r²SCAN's bands or a semimetal's gap on the k-mesh. They aren't statistical, and leave out the method's own error."}, "search": ["the learned potential PET-MAD, with D3's dispersion, relaxed 32 placings of 2 pairs of endings, and has a work of separation of 1.71 J/m² for this one", "HfS₂ ends, before relaxing and in one cell of its face, in S, Hf at 1.4 Å, S at 2.9 Å", "LaRu₂ ends, before relaxing and in one cell of its face, in Ru, La at 0.6 Å, Ru₃ at 2.2 Å"], "other_endings": ["in the same DFT with LaRu₂ ending in La, Ru₃ at 1.7 Å, which ranks 0.27 J/m² behind: electron barrier 0.23 eV, hole barrier 1.62 eV, dipole −3.04 eV and work of separation 1.18 J/m², with a bare work function of 2.15 eV for LaRu₂ and La–S nearest across (its joined cell's furthest atom, of La, moved 1.11 Å; less sure, for charge in r²SCAN's own bands)"], "bonding": "shortest distance across 2.39 Å (Ru–S, the film's atom first); contacts within 1.17 times their covalent radii and 0.7 Å of both atoms' shortest: Ru–S 5.0 per nm² at 2.39–2.82 Å, La–S 7.5 per nm² at 2.80–3.19 Å", "structure": {"cell_A": [[-1.815, 9.431, 0.0], [-7.26, -6.287, 0.0], [0.0, 0.0, 48.0]], "symbols": "S Hf S S Hf S S Hf S S Hf S S Hf S S Hf S S Hf S S Hf S S Hf S S Hf S S Hf S S Hf S S Hf S S Hf S S Hf S S Hf S S Hf S S Hf S S Hf S S Hf S S Hf S S Hf S S Hf S S Hf S S Hf S S Hf S S Hf S S Hf S La Ru Ru Ru La Ru La Ru Ru Ru La Ru La Ru Ru Ru La Ru La Ru Ru Ru La Ru La Ru Ru Ru La Ru La Ru Ru Ru La Ru La Ru Ru Ru La Ru La Ru Ru Ru La Ru La Ru Ru Ru La Ru", "substrate_atoms": 84, "positions_from_the_learned_potential_A": [[-3.63, -2.1, 6.79], [-5.45, -3.16, 8.23], [-5.45, -1.06, 9.66], [-3.63, -2.1, 12.67], [-5.44, -3.14, 14.11], [-5.44, -1.05, 15.54], [-3.63, -2.1, 18.56], [-5.44, -3.14, 19.99], [-5.44, -1.05, 21.43], [-3.59, -2.12, 24.43], [-5.48, -3.13, 25.78], [-5.48, -1.05, 27.37], [-5.45, 1.04, 6.79], [-7.27, -0.01, 8.23], [-7.26, 2.09, 9.66], [-5.44, 1.05, 12.67], [-7.26, 0.0, 14.11], [-7.26, 2.1, 15.54], [-5.44, 1.05, 18.56], [-7.26, 0.0, 19.99], [-7.26, 2.1, 21.43], [-5.44, 0.93, 24.32], [-7.25, -0.03, 25.8], [-7.13, 2.22, 27.13], [-1.82, 1.04, 6.79], [-3.64, -0.01, 8.23], [-3.63, 2.09, 9.66], [-1.81, 1.05, 12.67], [-3.63, 0.0, 14.11], [-3.63, 2.1, 15.54], [-1.81, 1.05, 18.56], [-3.63, 0.0, 19.99], [-3.63, 2.1, 21.43], [-1.85, 1.04, 24.42], [-3.66, -0.05, 25.83], [-3.8, 2.16, 27.13], [-3.63, 4.18, 6.79], [-5.45, 3.13, 8.23], [-5.45, 5.23, 9.66], [-3.63, 4.19, 12.67], [-5.44, 3.14, 14.11], [-5.44, 5.24, 15.54], [-3.63, 4.19, 18.56], [-5.44, 3.14, 19.99], [-5.44, 5.24, 21.43], [-3.54, 4.28, 24.31], [-5.45, 3.15, 25.48], [-5.42, 5.08, 27.14], [-7.26, 4.18, 6.79], [-1.82, 9.42, 8.23], [-7.26, -4.2, 9.66], [-7.26, 4.19, 12.67], [0.0, 0.0, 14.11], [-7.26, -4.19, 15.54], [-7.26, 4.19, 18.56], [0.0, 0.0, 19.99], [-7.26, -4.19, 21.43], [-7.38, 4.25, 24.31], [-0.04, 0.06, 25.84], [-7.25, -4.12, 27.37], [-7.26, -2.1, 6.79], [-1.82, 3.13, 8.23], [-1.82, 5.23, 9.66], [-7.26, -2.1, 12.67], [-1.81, 3.14, 14.11], [-1.81, 5.24, 15.54], [-7.26, -2.1, 18.56], [-1.81, 3.14, 19.99], [-1.81, 5.24, 21.43], [-7.26, -2.08, 24.35], [-1.8, 3.18, 25.78], [-1.79, 5.2, 27.39], [-1.82, 7.33, 6.79], [-3.64, 6.27, 8.23], [-1.82, -1.06, 9.66], [-1.81, 7.33, 12.67], [-3.63, 6.29, 14.11], [-1.81, -1.05, 15.54], [-1.81, 7.33, 18.56], [-3.63, 6.29, 19.99], [-1.81, -1.05, 21.43], [-1.81, 7.38, 24.43], [-3.56, 6.3, 25.84], [-1.82, -1.03, 27.46], [-7.34, -5.76, 41.21], [-6.69, 2.1, 39.64], [-2.27, 7.67, 39.76], [-6.01, 4.67, 39.77], [-6.6, -5.16, 38.05], [-7.76, 1.18, 37.61], [-5.37, 3.26, 37.02], [-1.84, 6.36, 35.45], [-6.37, 0.61, 35.45], [-8.19, 2.7, 35.44], [-5.5, 3.24, 33.7], [-6.73, -5.16, 33.43], [-7.81, 1.1, 32.75], [-4.22, 4.24, 30.9], [-6.99, 3.79, 30.9], [-5.26, 1.58, 30.89], [-8.1, 0.98, 29.39], [-5.48, 3.19, 29.05], [-3.71, 4.72, 41.21], [-1.24, 3.15, 39.64], [-4.09, 2.43, 39.76], [-7.82, -0.57, 39.77], [-2.97, 5.31, 38.05], [-2.31, 2.23, 37.61], [-7.19, -1.98, 37.02], [-3.65, 1.12, 35.45], [-0.92, 1.66, 35.45], [-2.75, 3.75, 35.44], [-7.31, -2.0, 33.77], [-3.05, 5.4, 33.43], [-2.47, 2.31, 32.76], [-6.17, -0.86, 30.95], [-1.57, 4.71, 31.05], [-6.91, -3.55, 31.02], [-2.27, 2.18, 29.43], [-7.25, -2.0, 28.93], [-5.52, -0.52, 41.21], [-3.06, -2.09, 39.64], [-5.9, -2.81, 39.76], [-2.38, 0.48, 39.77], [-4.79, 0.08, 38.05], [-4.13, -3.01, 37.61], [-1.74, -0.93, 37.02], [-5.47, -4.12, 35.45], [-4.55, 5.85, 35.45], [-4.56, -1.49, 35.44], [-1.86, -0.96, 33.77], [-4.81, 0.1, 33.44], [-4.38, -3.1, 32.74], [-0.29, 0.32, 31.19], [-3.71, -0.28, 31.22], [-3.39, 6.49, 31.2], [-4.32, -2.95, 29.4], [-1.85, -0.96, 29.84]], "relaxed_positions_A": [[-3.63, -2.1, 6.79], [-5.45, -3.16, 8.23], [-5.45, -1.06, 9.66], [-3.63, -2.1, 12.67], [-5.44, -3.14, 14.11], [-5.44, -1.05, 15.54], [-3.63, -2.1, 18.56], [-5.44, -3.14, 19.99], [-5.44, -1.05, 21.43], [-3.61, -2.13, 24.51], [-5.46, -3.18, 25.87], [-5.49, -1.1, 27.44], [-5.45, 1.04, 6.79], [-7.27, -0.01, 8.23], [-7.26, 2.09, 9.66], [-5.44, 1.05, 12.67], [-7.26, 0.0, 14.11], [-7.26, 2.1, 15.54], [-5.44, 1.05, 18.56], [-7.26, 0.0, 19.99], [-7.26, 2.1, 21.43], [-5.42, 0.94, 24.39], [-7.25, -0.04, 25.87], [-7.14, 2.17, 27.26], [-1.82, 1.04, 6.79], [-3.64, -0.01, 8.23], [-3.63, 2.09, 9.66], [-1.81, 1.05, 12.67], [-3.63, 0.0, 14.11], [-3.63, 2.1, 15.54], [-1.81, 1.05, 18.56], [-3.63, 0.0, 19.99], [-3.63, 2.1, 21.43], [-1.83, 1.02, 24.49], [-3.64, -0.04, 25.92], [-3.76, 2.13, 27.26], [-3.63, 4.18, 6.79], [-5.45, 3.13, 8.23], [-5.45, 5.23, 9.66], [-3.63, 4.19, 12.67], [-5.44, 3.14, 14.11], [-5.44, 5.24, 15.54], [-3.63, 4.19, 18.56], [-5.44, 3.14, 19.99], [-5.44, 5.24, 21.43], [-3.56, 4.24, 24.39], [-5.44, 3.13, 25.62], [-5.43, 5.07, 27.3], [-7.26, 4.18, 6.79], [-1.82, 9.42, 8.23], [-7.26, -4.2, 9.66], [-7.26, 4.19, 12.67], [0.0, 0.0, 14.11], [-7.26, -4.19, 15.54], [-7.26, 4.19, 18.56], [0.0, 0.0, 19.99], [-7.26, -4.19, 21.43], [-7.34, 4.2, 24.38], [-0.02, -0.01, 25.89], [-7.28, -4.17, 27.42], [-7.26, -2.1, 6.79], [-1.82, 3.13, 8.23], [-1.82, 5.23, 9.66], [-7.26, -2.1, 12.67], [-1.81, 3.14, 14.11], [-1.81, 5.24, 15.54], [-7.26, -2.1, 18.56], [-1.81, 3.14, 19.99], [-1.81, 5.24, 21.43], [-7.25, -2.12, 24.43], [-1.81, 3.15, 25.85], [-1.76, 5.2, 27.46], [-1.82, 7.33, 6.79], [-3.64, 6.27, 8.23], [-1.82, -1.06, 9.66], [-1.81, 7.33, 12.67], [-3.63, 6.29, 14.11], [-1.81, -1.05, 15.54], [-1.81, 7.33, 18.56], [-3.63, 6.29, 19.99], [-1.81, -1.05, 21.43], [-1.81, 7.31, 24.5], [-3.62, 6.28, 25.94], [-1.8, -1.06, 27.5], [-7.33, -5.71, 41.4], [-6.68, 2.15, 39.83], [-2.27, 7.72, 39.95], [-6.01, 4.72, 39.96], [-6.6, -5.11, 38.25], [-7.75, 1.23, 37.8], [-5.37, 3.31, 37.22], [-1.84, 6.41, 35.64], [-6.37, 0.66, 35.64], [-8.19, 2.75, 35.63], [-5.48, 3.26, 33.93], [-6.72, -5.15, 33.65], [-7.85, 1.14, 32.98], [-4.18, 4.32, 31.22], [-7.09, 3.88, 31.19], [-5.2, 1.63, 31.22], [-8.1, 1.05, 29.64], [-5.5, 3.26, 29.45], [-3.7, 4.77, 41.4], [-1.24, 3.2, 39.83], [-4.09, 2.48, 39.95], [-7.82, -0.52, 39.96], [-2.97, 5.36, 38.25], [-2.31, 2.28, 37.8], [-7.19, -1.93, 37.22], [-3.65, 1.17, 35.64], [-0.92, 1.71, 35.64], [-2.75, 3.8, 35.63], [-7.3, -1.97, 33.99], [-3.08, 5.43, 33.66], [-2.46, 2.29, 32.98], [-6.08, -0.82, 31.29], [-1.65, 4.79, 31.29], [-6.87, -3.57, 31.27], [-2.24, 2.19, 29.64], [-7.29, -1.9, 29.46], [-5.52, -0.47, 41.4], [-3.05, -2.04, 39.83], [-5.9, -2.76, 39.95], [-2.38, 0.53, 39.96], [-4.79, 0.12, 38.25], [-4.13, -2.96, 37.8], [-1.74, -0.89, 37.22], [-5.46, -4.07, 35.64], [-4.55, 5.9, 35.64], [-4.56, -1.44, 35.63], [-1.86, -0.92, 34.09], [-4.81, 0.12, 33.66], [-4.34, -3.05, 32.97], [-0.45, 0.25, 31.49], [-3.6, -0.26, 31.45], [-3.38, 6.69, 31.47], [-4.28, -2.87, 29.61], [-1.87, -0.92, 29.88]], "largest_force_eV_per_A": 0.075}, "notes_on_the_results": {"warnings": ["The Fermi level has reached r²SCAN's own conduction band, whose carriers hold it back, so the barriers are less sure. The edges are read just behind the relaxed atoms."]}, "run_times": ["structure search with the learned potential PET-MAD and D3 (138 atoms): 387 s on 16 vCPUs (AMD EPYC).", "r²SCAN+rVV10 potentials and edges of a bulk crystal in our DFT code (3 atoms): 5 s on 16 vCPUs (AMD EPYC).", "HSE06 band edges of a bulk crystal in our DFT code (3 atoms): 8 s on 16 vCPUs (AMD EPYC).", "r²SCAN+rVV10 relaxation of a slab in our DFT code, 3 runs (84 to 138 atoms): 29 to 1,595 s each on 16 vCPUs (AMD EPYC).", "r²SCAN+rVV10 single point of a slab in our DFT code, 2 runs (138 atoms): 469 to 510 s each on 60 vCPUs (AMD EPYC, Intel Xeon).", "r²SCAN+rVV10 single point of a slab in our DFT code (84 atoms): 191 s on 16 vCPUs (Intel Xeon).", "r²SCAN+rVV10 relaxation of a slab in our DFT code, 2 runs (54 atoms): 328 to 1,024 s each on 16 vCPUs (AMD EPYC).", "r²SCAN+rVV10 single point of a slab in our DFT code, 2 runs (54 atoms): 222 to 254 s each on 16 vCPUs (AMD EPYC)."]}